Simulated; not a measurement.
{"formula": "Y7FeBr12", "space_group": "P-1", "property": "orbital make-up of the electronic states", "method": {"name": "r²SCAN+rVV10, with Löwdin's projections of the states", "program": "our DFT code", "known_error": "In our tests on 61 crystals, our DFT code and VASP agreed within 0.05 eV on a centre and 1 point on a share nine times in ten, but another choice of orbitals often changes a share by 10 to 60% of itself, and typically moves a centre by 0.1 eV, or by 0.3 for an early metal's d and 0.7 for a metal's p."}, "notes": ["Our DFT code projects the states on free atoms' orbitals, made orthogonal by Löwdin's method, and our own script averages over energy, so counts and shares are approximate.", "A shell's centre is the mean energy of the middle 80% of its filled states, over all its element's atoms, and its marks are the means around their 10% and 90% points. Its count includes its share of the bonds, so a formally empty shell has one too.", "Energies are from the valence-band top, and states are counted down to −12 eV, or −17 for Y 4d and Br 4p. A shell may have gaps between its marks, so its centre is a mean and needn't be a level. Weight in a distant band can pull a mark far out, and the centre too.", "The shares of the highest filled and the lowest empty state are means over any states that are degenerate with them. Those within 0.3 eV can differ, since a flatter band nearby can outweigh that state.", "The rest of the states lies in shells that aren't named, such as most elements' outer s, or in no orbital, as between the atoms. Most metals' empty p shells aren't projected on, so their neighbours' counts and shares take in part of that weight.", "The d shell of Y is wide enough to take in part of the neighbours' states, so its weight in the filled states can be too high.", "These states are calculated without spin–orbit coupling, which would split Br 4p.", "The remaining notes are on the crystal's structure and ground state.", "Without a U, the gap in r²SCAN+rVV10 of a compound with moments on an open d shell can be several times too narrow.", "r²SCAN+rVV10 can choose the wrong magnetic order, or give one to a crystal that really has none."], "caution": "The crystal's structure or ground state is in some doubt; see the notes after the results.", "values": {"filled_shells": {"Y 4d": {"electrons_per_atom": 1.8, "centre_eV": -3.04, "lower_mark_eV": -6.1, "upper_mark_eV": -0.3}, "Fe 3d": {"electrons_per_atom": 6.9, "centre_eV": -1.47, "lower_mark_eV": -1.8, "upper_mark_eV": -1.1}, "Br 4p": {"electrons_per_atom": 5.4, "centre_eV": -5.33, "lower_mark_eV": -6.3, "upper_mark_eV": -4.3}}, "shares_within_0.3_eV_of_the_valence_band_top_percent": {"Y 4d": 73, "Br 4p": 7, "Fe 3d": 1, "the rest": 19}, "shares_within_0.3_eV_of_the_conduction_band_bottom_percent": {"Y 4d": 78, "Br 4p": 9, "Fe 3d": 3, "the rest": 10}, "shares_of_the_highest_filled_state_percent": {"Y 4d": 73, "Br 4p": 8, "the rest": 19}, "shares_of_the_lowest_empty_state_percent": {"Y 4d": 77, "Br 4p": 5, "Fe 3d": 1, "the rest": 17}, "other_spins_edge_below_the_valence_band_top_eV": 0.16, "other_spins_edge_above_the_conduction_band_bottom_eV": 0.03, "top_and_bottom_have_opposite_spins": false}, "structure": {"cell": {"a": 8.985, "b": 9.02, "c": 15.703, "alpha": 94.15, "beta": 94.15, "gamma": 107.16}, "sites": [["Y", "2i", 0.0246, 0.7378, 0.0513], ["Y", "2i", 0.0556, 0.1261, 0.1518], ["Y", "2i", 0.2055, 0.4126, 0.5133], ["Y", "2i", 0.2548, 0.2559, 0.745], ["Y", "2i", 0.2974, 0.0887, 0.988], ["Y", "2i", 0.449, 0.373, 0.3457], ["Y", "2i", 0.4747, 0.7614, 0.4487], ["Fe", "1a", 0, 0, 0], ["Fe", "1h", 0.5, 0.5, 0.5], ["Br", "2i", 0.0415, 0.4347, 0.1154], ["Br", "2i", 0.0686, 0.8433, 0.2364], ["Br", "2i", 0.113, 0.266, 0.3393], ["Br", "2i", 0.1411, 0.6911, 0.4625], ["Br", "2i", 0.1877, 0.1057, 0.5777], ["Br", "2i", 0.2216, 0.5382, 0.6957], ["Br", "2i", 0.2729, 0.9724, 0.8039], ["Br", "2i", 0.3101, 0.3888, 0.9164], ["Br", "2i", 0.3575, 0.8056, 0.035], ["Br", "2i", 0.3933, 0.2335, 0.1616], ["Br", "2i", 0.4201, 0.654, 0.263], ["Br", "2i", 0.4596, 0.0644, 0.3846]], "relaxed_in": "r²SCAN+rVV10", "starting_structure": "a guess, made by putting other elements into another crystal's structure, and relaxing or resizing it with learned potentials"}, "ground_state": {"method": "r²SCAN+rVV10", "program": "our DFT code", "energy_above_hull_meV_per_atom": 0, "magnetic_order": "ferrimagnetic", "kind_of_order_is_decided_in_this_method": false}, "notes_on_the_results": {"notes": ["The remaining notes are on the crystal's structure and ground state.", "The crystal's relaxation began in space group R-3 with 20 atoms in the primitive cell, and didn't keep that symmetry.", "The magnetic order is undecided, since an order that lay near or below parallel spins in rougher runs has no final run on this structure."]}, "run_times": {"this_property": ["Our DFT code, r²SCAN+rVV10 single point with density of states (40 atoms, 48 k-points, 196-point k-mesh for the density of states, spin-polarised): 17 min on 16 vCPUs (Intel Xeon)."]}}